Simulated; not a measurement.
{"property": "wetting of a surface by a metal: the energies of its first pseudomorphic layers", "metal": "Os", "substrate": "Nb(100)", "series": ["Whole layers on Nb(100), by the metal", "Whole layers of Os, by the substrate"], "slab": "The slab was cut from the bulk crystal, and its lowest 2 atoms are held. Its cell has 10 atoms.", "method": "Plane-wave PAW DFT, with a dipole correction, a 15×15 k-mesh and 0.15 eV of Gaussian smearing, from which the energies are extrapolated to none. r²SCAN+rVV10 (cutoff 570 eV) chose the structures. PBEsol (420 eV), rev-vdW-DF2 (420 eV) and RPBE (420 eV) relaxed those again wherever they give a value, with no wider search. Each of these has its own lattice constant. In the DFT code each final energy had a search for lower electronic states with collinear spins, which doesn't try every magnetic order. There is no spin–orbit, zero-point or thermal term, and no vibrations were calculated. The free atom is in each method's lowest state, which needn't be the real atom's.", "search": "Each layer has one atom in the face's smallest cell. It was relaxed from each deep hollow of the best stack so far. Each method then relaxed the best again from a shifted start with no symmetry, while the other places may be saddles. The buried layer began as the first, with its atom and the substrate's top one swapped. The face's smallest cell allows nothing with a longer period, such as a slightly denser or looser layer, a dislocation, a ripple, or an alloy or antiferromagnetic order within a layer, any of which could lie lower. The clean face is unreconstructed too, which favours wetting where the real one reconstructs.", "definitions": "A layer's energy is the best stack's with it less the best without it, for each atom, over the unstrained bulk metal. If the first is negative, a whole layer is lower than large islands on this bare surface, so the metal wets it in equilibrium. If it's positive, this pseudomorphic layer alone doesn't wet.", "known_errors": "This method missed our own mark against measurements. In r²SCAN+rVV10 the first layer's sign gave the observed growth in 29 of 35 pairs, and wrongly said 'wets' in 1 and 'does not wet' in 5, while guessing that metals alone are wetted gets 29. Most of the latter misses are cobalt's. Real growth needn't be in equilibrium, and no nitride or carbide was among those pairs. On twelve of their own faces, metals' layers, which should be zero, were within 0.04 eV of it (about 1% of their cohesive energies). The smallest cell can hold a layer that isn't stable. Growing a stack layer by layer can miss a lower one. ", "layers'_energies_over_the_bulk_metal_eV": {"layer 1": {"r²SCAN+rVV10": -0.02, "PBEsol": 0.03, "rev-vdW-DF2": -0.07, "RPBE": -0.11}, "layer 2": {"r²SCAN+rVV10": 1.08, "PBEsol": 1.04, "rev-vdW-DF2": 1.02, "RPBE": 0.96}, "layer 3": {"r²SCAN+rVV10": 0.99, "PBEsol": 1.01, "rev-vdW-DF2": 0.94, "RPBE": 0.94}}, "agreement_on_the_sign": {"layer 1": "too close to tell, as a value is within 0.04 eV of zero", "layer 2": "all 4 methods agree", "layer 3": "all 4 methods agree"}, "first_layer's_change_of_the_surface_energy_J_per_m2": {"r²SCAN+rVV10": -0.02, "PBEsol": 0.05, "rev-vdW-DF2": -0.11, "RPBE": -0.15}, "first_layer's_binding_against_free_atoms_eV": {"r²SCAN+rVV10": 8.58, "PBEsol": 9.43, "rev-vdW-DF2": 8.79, "RPBE": 7.7}, "first_layer_buried_under_the_substrate's_top_layer_over_lying_on_it_eV": {"r²SCAN+rVV10": -0.22, "PBEsol": -0.2, "rev-vdW-DF2": -0.14, "RPBE": -0.09}, "free_atom's_unpaired_electrons": {"r²SCAN+rVV10": 4.0, "PBEsol": 4.0, "rev-vdW-DF2": 4.0, "RPBE": 4.0}, "bulk_metal_cohesive_energy_eV": {"r²SCAN+rVV10": 8.56, "PBEsol": 9.46, "rev-vdW-DF2": 8.71, "RPBE": 7.59}, "in_r²SCAN+rVV10": {"surface_cell_ang": [[3.294, 0.0], [0.0, 3.294]], "bulk_metal": "hcp, with a = 2.731 Å and c = 4.309 Å", "principal_strains_of_the_layers_percent": {"against bcc (100) at the same volume per atom": [8.7, 8.7]}, "clean_slab": {"work_function_eV": 3.65}, "with 1 layer": {"neighbours_beneath_from_the_first_layer_up": ["4 Nb at 2.62 Å and 1 Nb at 2.99 Å, and straight above Nb at a depth of 2.99 Å"], "bader_charges_from_the_first_layer_up_e": [-1.05], "Hirshfeld_moments_from_the_first_layer_up_muB": [0.0], "top_layer's_d_band_centre_within_-10_to_8_eV_of_the_Fermi_level_eV": -1.13, "work_function_eV": 4.28, "atoms_ang": ["Nb 0.000 0.000 2.000", "Nb 1.647 1.647 3.647", "Nb 0.000 0.000 5.243", "Nb 1.648 1.648 6.950", "Nb 0.003 0.003 8.579", "Nb 1.651 1.651 10.211", "Nb 0.005 0.005 11.889", "Nb 1.652 1.652 13.527", "Nb 0.006 0.006 15.088", "Nb 1.652 1.652 16.889", "Os 3.299 3.299 18.082"]}, "with 2 layers": {"neighbours_beneath_from_the_first_layer_up": ["4 Nb at 2.83 Å and 1 Nb at 3.28 Å, and straight above Nb at a depth of 3.28 Å", "4 Os at 2.53 Å and 1 Nb at 2.58 Å, and straight above Nb at a depth of 2.58 Å"], "bader_charges_from_the_first_layer_up_e": [-0.52, -0.26], "Hirshfeld_moments_from_the_first_layer_up_muB": [0.0, 0.0], "top_layer's_d_band_centre_within_-10_to_8_eV_of_the_Fermi_level_eV": -1.68, "work_function_eV": 4.88, "atoms_ang": ["Nb 0.000 0.000 2.000", "Nb 1.647 1.647 3.647", "Nb 0.002 0.002 5.243", "Nb 1.656 1.656 6.948", "Nb 0.018 0.018 8.579", "Nb 1.671 1.671 10.211", "Nb 0.028 0.028 11.877", "Nb 1.677 1.677 13.521", "Nb 0.032 0.032 15.125", "Nb 1.679 1.679 16.808", "Os 3.325 3.325 18.409", "Os 4.972 4.972 19.389"]}, "with 3 layers": {"neighbours_beneath_from_the_first_layer_up": ["4 Nb at 2.74 Å and 1 Nb at 3.17 Å, and straight above Nb at a depth of 3.17 Å", "4 Os at 2.80 Å and 1 Nb at 3.00 Å, and straight above Nb at a depth of 3.00 Å", "4 Os at 2.55 Å and 1 Os at 2.59 Å, and straight above Os at a depth of 2.59 Å"], "bader_charges_from_the_first_layer_up_e": [-0.75, -0.03, -0.09], "Hirshfeld_moments_from_the_first_layer_up_muB": [0.49, 0.68, 0.26], "top_layer's_d_band_centre_within_-10_to_8_eV_of_the_Fermi_level_eV": -1.77, "work_function_eV": 4.36, "atoms_ang": ["Nb 0.000 0.000 2.000", "Nb 1.647 1.647 3.647", "Nb 0.000 0.000 5.243", "Nb 1.647 1.647 6.951", "Nb 0.001 0.001 8.578", "Nb 1.648 1.648 10.216", "Nb 0.002 0.002 11.886", "Nb 1.649 1.649 13.530", "Nb 0.002 0.002 15.139", "Nb 1.649 1.649 16.867", "Os 3.296 3.296 18.310", "Os 4.942 4.942 19.865", "Os 6.589 6.589 20.902"]}, "with the buried layer": {"top_atoms_ang": ["Nb 1.648 1.648 13.484", "Nb 0.002 0.002 15.098", "Os 1.649 1.649 16.740", "Nb 3.295 3.295 18.058"]}}, "run_times": ["r²SCAN+rVV10 relaxation of a bulk metal in the DFT code, 2 runs (1 to 2 atoms): 10 to 18 s each on 8 vCPUs (AMD EPYC).", "r²SCAN+rVV10 relaxation of a clean slab (10 atoms): 132 s on 16 vCPUs (AMD EPYC).", "r²SCAN+rVV10 relaxation of whole layers, with the search for lower states, in the DFT code, 4 runs (11 to 13 atoms): 466 to 1,887 s each on 8 vCPUs (AMD EPYC).", "r²SCAN+rVV10 relaxation of whole layers from a shifted start, with no symmetry, in the DFT code, 8 runs (11 to 13 atoms): 151 to 1,604 s each on 8 vCPUs (AMD EPYC).", "PBEsol relaxation of a bulk metal in the DFT code, 2 runs (1 to 2 atoms): 8 to 9 s each on 8 vCPUs (AMD EPYC).", "PBEsol relaxation of a clean slab (10 atoms): 10 s on 16 vCPUs (AMD EPYC).", "PBEsol relaxation of whole layers, with the search for lower states, in the DFT code, 4 runs (11 to 13 atoms): 120 to 253 s each on 8 vCPUs (AMD EPYC).", "PBEsol relaxation of whole layers from a shifted start, with no symmetry, in the DFT code, 4 runs (11 to 13 atoms): 121 to 209 s each on 8 vCPUs (AMD EPYC).", "rev-vdW-DF2 relaxation of a bulk metal in the DFT code, 2 runs (1 to 2 atoms): 9 to 17 s each on 8 vCPUs (AMD EPYC).", "rev-vdW-DF2 relaxation of a clean slab (10 atoms): 12 s on 16 vCPUs (AMD EPYC).", "rev-vdW-DF2 relaxation of whole layers, with the search for lower states, in the DFT code, 4 runs (11 to 13 atoms): 143 to 212 s each on 8 vCPUs (AMD EPYC).", "rev-vdW-DF2 relaxation of whole layers from a shifted start, with no symmetry, in the DFT code, 4 runs (11 to 13 atoms): 101 to 525 s each on 8 vCPUs (AMD EPYC).", "RPBE relaxation of a bulk metal in the DFT code, 2 runs (1 to 2 atoms): 8 to 9 s each on 8 vCPUs (AMD EPYC).", "RPBE relaxation of a clean slab (10 atoms): 11 s on 16 vCPUs (AMD EPYC).", "RPBE relaxation of whole layers, with the search for lower states, in the DFT code, 4 runs (11 to 13 atoms): 140 to 257 s each on 8 vCPUs (AMD EPYC).", "RPBE relaxation of whole layers from a shifted start, with no symmetry, in the DFT code, 4 runs (11 to 13 atoms): 102 to 319 s each on 8 vCPUs (AMD EPYC).", "r²SCAN+rVV10 single point of a clean slab, with the search for lower states, in the DFT code (10 atoms): 160 s on 16 vCPUs (AMD EPYC).", "r²SCAN+rVV10 states of a free atom in the DFT code (1 atoms): 363 s on 8 vCPUs (AMD EPYC).", "PBEsol single point of a clean slab, with the search for lower states, in the DFT code (10 atoms): 41 s on 16 vCPUs (AMD EPYC).", "PBEsol states of a free atom in the DFT code (1 atoms): 23 s on 8 vCPUs (AMD EPYC).", "rev-vdW-DF2 single point of a clean slab, with the search for lower states, in the DFT code (10 atoms): 47 s on 16 vCPUs (AMD EPYC).", "rev-vdW-DF2 states of a free atom in the DFT code (1 atoms): 43 s on 8 vCPUs (AMD EPYC).", "RPBE single point of a clean slab, with the search for lower states, in the DFT code (10 atoms): 49 s on 16 vCPUs (AMD EPYC).", "RPBE states of a free atom in the DFT code (1 atoms): 55 s on 8 vCPUs (AMD EPYC)."]}